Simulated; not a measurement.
{"property": "wetting of a surface by a metal: the energies of its first pseudomorphic layers", "metal": "Mo", "substrate": "Ir(110)", "series": ["Whole layers on Ir(110), by the metal", "Whole layers of Mo, by the substrate"], "slab": "The slab was cut from the bulk crystal, and its lowest 3 atoms are held. Its cell has 11 atoms.", "method": "Plane-wave PAW DFT, with a dipole correction, a 18×13 k-mesh shifted off Γ and 0.15 eV of Gaussian smearing, from which the energies are extrapolated to none. r²SCAN+rVV10 (cutoff 570 eV) chose the structures. PBEsol (420 eV), rev-vdW-DF2 (420 eV) and RPBE (420 eV) relaxed those again wherever they give a value, with no wider search. Each of these has its own lattice constant. In the DFT code each final energy had a search for lower electronic states with collinear spins, which doesn't try every magnetic order. There is no spin–orbit, zero-point or thermal term, and no vibrations were calculated. The free atom is in each method's lowest state, which needn't be the real atom's.", "search": "Each layer has one atom in the face's smallest cell. It was relaxed from each deep hollow of the best stack so far. The stacks of two and three were also built whole on the clean slab, with each layer in either of its two deepest places, and relaxed. Each method then relaxed the best again from a shifted start with no symmetry, while the other places may be saddles. The buried layer began as the first, with its atom and the substrate's top one swapped. The face's smallest cell allows nothing with a longer period, such as a slightly denser or looser layer, a dislocation, a ripple, or an alloy or antiferromagnetic order within a layer, any of which could lie lower. The clean face is unreconstructed too, which favours wetting where the real one reconstructs.", "definitions": "A layer's energy is the best stack's with it less the best without it, for each atom, over the unstrained bulk metal. If the first is negative, a whole layer is lower than large islands on this bare surface, so the metal wets it in equilibrium. If it's positive, this pseudomorphic layer alone doesn't wet.", "known_errors": "This method missed our own mark against measurements. In r²SCAN+rVV10 the first layer's sign gave the observed growth in 29 of 35 pairs, and wrongly said 'wets' in 1 and 'does not wet' in 5, while guessing that metals alone are wetted gets 29. Most of the latter misses are cobalt's. Real growth needn't be in equilibrium, and no nitride or carbide was among those pairs. On twelve of their own faces, metals' layers, which should be zero, were within 0.04 eV of it (about 1% of their cohesive energies). The smallest cell can hold a layer that isn't stable. ", "layers'_energies_over_the_bulk_metal_eV": {"layer 1": {"r²SCAN+rVV10": -0.45, "PBEsol": -0.4, "rev-vdW-DF2": -0.38, "RPBE": -0.31}, "layer 2": {"r²SCAN+rVV10": 0.44, "PBEsol": 0.37, "rev-vdW-DF2": 0.36, "RPBE": 0.39}, "layer 3": {"r²SCAN+rVV10": 0.25, "PBEsol": 0.21, "rev-vdW-DF2": 0.19, "RPBE": 0.19}}, "agreement_on_the_sign": {"layer 1": "all 4 methods agree", "layer 2": "all 4 methods agree", "layer 3": "all 4 methods agree"}, "first_layer's_change_of_the_surface_energy_J_per_m2": {"r²SCAN+rVV10": -0.7, "PBEsol": -0.62, "rev-vdW-DF2": -0.57, "RPBE": -0.47}, "first_layer's_binding_against_free_atoms_eV": {"r²SCAN+rVV10": 6.44, "PBEsol": 7.52, "rev-vdW-DF2": 7.14, "RPBE": 5.96}, "first_layer_buried_under_the_substrate's_top_layer_over_lying_on_it_eV": {"r²SCAN+rVV10": -0.41, "PBEsol": -0.44, "rev-vdW-DF2": -0.47, "RPBE": -0.48}, "free_atom's_unpaired_electrons": {"r²SCAN+rVV10": 6.0, "PBEsol": 6.0, "rev-vdW-DF2": 6.0, "RPBE": 6.0}, "bulk_metal_cohesive_energy_eV": {"r²SCAN+rVV10": 5.99, "PBEsol": 7.12, "rev-vdW-DF2": 6.76, "RPBE": 5.65}, "in_r²SCAN+rVV10": {"surface_cell_ang": [[2.711, 0.0], [0.0, 3.834]], "bulk_metal": "bcc, with a = 3.143 Å", "principal_strains_of_the_layers_percent": {"against fcc (110) at the same volume per atom": [-3.2, -3.2]}, "clean_slab": {"work_function_eV": 4.93}, "with 1 layer": {"neighbours_beneath_from_the_first_layer_up": ["1 Ir at 2.59 Å and 4 Ir at 2.62 Å, and straight above Ir at a depth of 2.59 Å"], "bader_charges_from_the_first_layer_up_e": [0.69], "Hirshfeld_moments_from_the_first_layer_up_muB": [0.0], "top_layer's_d_band_centre_within_-10_to_8_eV_of_the_Fermi_level_eV": -0.36, "work_function_eV": 4.07, "atoms_ang": ["Ir 0.000 0.000 2.000", "Ir 1.356 1.917 3.356", "Ir 0.000 0.000 4.711", "Ir 1.356 1.917 6.074", "Ir 0.000 0.000 7.398", "Ir 1.356 1.917 8.753", "Ir 0.000 0.000 10.120", "Ir 1.356 1.917 11.472", "Ir 0.000 0.000 12.839", "Ir 1.356 1.917 14.209", "Ir 0.000 0.000 15.650", "Mo 1.356 1.917 16.804"]}, "with 2 layers": {"neighbours_beneath_from_the_first_layer_up": ["2 Ir at 2.66 Å and 3 Ir at 2.73 Å, and straight above Ir at a depth of 2.73 Å", "1 Mo at 2.61 Å, 1 Mo at 2.62 Å, 1 Ir at 2.77 Å and 2 Mo at 2.91 Å"], "bader_charges_from_the_first_layer_up_e": [0.55, 0.07], "Hirshfeld_moments_from_the_first_layer_up_muB": [0.0, 0.0], "top_layer's_d_band_centre_within_-10_to_8_eV_of_the_Fermi_level_eV": -0.05, "work_function_eV": 3.87, "atoms_ang": ["Ir 0.000 0.000 2.000", "Ir 1.356 1.917 3.356", "Ir 0.000 0.000 4.711", "Ir 1.356 1.918 6.075", "Ir 0.002 0.002 7.392", "Ir 1.355 1.920 8.764", "Ir -0.002 0.003 10.116", "Ir 1.358 1.921 11.455", "Ir -0.001 0.004 12.851", "Ir 1.351 1.922 14.196", "Ir 0.027 0.004 15.600", "Mo 1.310 1.921 16.922", "Mo 2.970 3.838 18.358"]}, "with 3 layers": {"neighbours_beneath_from_the_first_layer_up": ["4 Ir at 2.66 Å and 1 Ir at 2.69 Å, and straight above Ir at a depth of 2.69 Å", "2 Mo at 2.79 Å, 1 Ir at 2.83 Å and 2 Mo at 2.87 Å, and straight above Ir at a depth of 2.83 Å", "2 Mo at 2.51 Å"], "bader_charges_from_the_first_layer_up_e": [0.66, 0.08, -0.05], "Hirshfeld_moments_from_the_first_layer_up_muB": [0.0, 0.0, 0.0], "top_layer's_d_band_centre_within_-10_to_8_eV_of_the_Fermi_level_eV": -0.09, "work_function_eV": 4.13, "atoms_ang": ["Ir 0.000 0.000 2.000", "Ir 1.356 1.917 3.356", "Ir 0.000 0.000 4.711", "Ir 1.356 1.917 6.075", "Ir 0.000 0.000 7.394", "Ir 1.356 1.917 8.759", "Ir 0.000 0.000 10.118", "Ir 1.357 1.917 11.455", "Ir -0.001 0.000 12.846", "Ir 1.354 1.917 14.193", "Ir -0.004 0.000 15.633", "Mo 1.345 1.917 16.880", "Mo 2.782 3.834 18.459", "Mo 4.578 5.751 19.790"]}, "with the buried layer": {"top_atoms_ang": ["Ir 0.000 0.000 12.848", "Ir 1.356 1.917 14.204", "Mo 0.000 0.000 15.584", "Ir 1.356 1.917 16.832"]}}, "run_times": ["r²SCAN+rVV10 relaxation of a bulk metal in the DFT code, 2 runs (1 atoms): 11 to 12 s each on 8 vCPUs (AMD EPYC).", "r²SCAN+rVV10 relaxation of a clean slab (11 atoms): 221 s on 16 vCPUs (AMD EPYC).", "r²SCAN+rVV10 relaxation of whole layers, with the search for lower states, in the DFT code, 17 runs (12 to 14 atoms): 405 to 3,972 s each on 8 vCPUs (AMD EPYC, AMD EPYC 9755, Intel Xeon).", "r²SCAN+rVV10 relaxation of whole layers from a shifted start, with no symmetry, in the DFT code, 4 runs (12 to 14 atoms): 86 to 134 s each on 8 vCPUs (AMD EPYC).", "PBEsol relaxation of a bulk metal in the DFT code, 2 runs (1 atoms): 7 to 8 s each on 8 vCPUs (AMD EPYC).", "PBEsol relaxation of a clean slab (11 atoms): 13 s on 16 vCPUs (AMD EPYC).", "PBEsol relaxation of whole layers, with the search for lower states, in the DFT code, 4 runs (12 to 14 atoms): 83 to 150 s each on 8 vCPUs (AMD EPYC).", "PBEsol relaxation of whole layers from a shifted start, with no symmetry, in the DFT code, 4 runs (12 to 14 atoms): 55 to 103 s each on 8 vCPUs (AMD EPYC).", "rev-vdW-DF2 relaxation of a bulk metal in the DFT code, 2 runs (1 atoms): 7 s each on 8 vCPUs (AMD EPYC).", "rev-vdW-DF2 relaxation of a clean slab (11 atoms): 15 s on 16 vCPUs (AMD EPYC).", "rev-vdW-DF2 relaxation of whole layers, with the search for lower states, in the DFT code, 4 runs (12 to 14 atoms): 91 to 172 s each on 8 vCPUs (AMD EPYC).", "rev-vdW-DF2 relaxation of whole layers from a shifted start, with no symmetry, in the DFT code, 4 runs (12 to 14 atoms): 74 to 106 s each on 8 vCPUs (AMD EPYC).", "RPBE relaxation of a bulk metal in the DFT code, 2 runs (1 atoms): 7 to 9 s each on 8 vCPUs (AMD EPYC).", "RPBE relaxation of a clean slab (11 atoms): 15 s on 16 vCPUs (AMD EPYC).", "RPBE relaxation of whole layers, with the search for lower states, in the DFT code, 4 runs (12 to 14 atoms): 77 to 168 s each on 8 vCPUs (AMD EPYC).", "RPBE relaxation of whole layers from a shifted start, with no symmetry, in the DFT code, 4 runs (12 to 14 atoms): 58 to 92 s each on 8 vCPUs (AMD EPYC).", "r²SCAN+rVV10 relaxation of whole layers, with the search for lower states, in the DFT code (14 atoms): 496 s on 16 vCPUs (AMD EPYC).", "r²SCAN+rVV10 single point of a clean slab, with the search for lower states, in the DFT code (11 atoms): 200 s on 16 vCPUs (AMD EPYC).", "r²SCAN+rVV10 states of a free atom in the DFT code (1 atoms): 34 s on 8 vCPUs (AMD EPYC).", "PBEsol single point of a clean slab, with the search for lower states, in the DFT code (11 atoms): 48 s on 16 vCPUs (AMD EPYC).", "PBEsol states of a free atom in the DFT code (1 atoms): 10 s on 8 vCPUs (AMD EPYC).", "rev-vdW-DF2 single point of a clean slab, with the search for lower states, in the DFT code (11 atoms): 61 s on 16 vCPUs (AMD EPYC).", "rev-vdW-DF2 states of a free atom in the DFT code (1 atoms): 18 s on 8 vCPUs (AMD EPYC).", "RPBE single point of a clean slab, with the search for lower states, in the DFT code (11 atoms): 53 s on 16 vCPUs (AMD EPYC).", "RPBE states of a free atom in the DFT code (1 atoms): 9 s on 8 vCPUs (AMD EPYC)."]}